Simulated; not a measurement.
{"formula": "BaPmAgTe3", "space_group": "Cmcm", "property": "Bader charges", "method": {"name": "r²SCAN+rVV10, with Bader's analysis of the density", "program": "our DFT code", "known_error": "In our tests on ten compounds of lanthanides with 4f in the core, our DFT code's charge on the lanthanide was 0.03 to 0.08 e higher than VASP's, and no other element's differed by more."}, "notes": ["Sites are numbered by element in the order of the structure's list, and are given only where an element's atoms differ by 0.05 e or more.", "A Bader charge is not an oxidation state: in a salt it's usually smaller, and in an alloy it also counts how the atoms share the space.", "Our own script averages the atoms' charges, and gives any maximum of the density on a bond between two like atoms of a non-metal or metalloid to those atoms.", "The values leave out spin–orbit coupling.", "The remaining notes are on the crystal's structure and ground state.", "Pm is calculated as trivalent, with its 4f electrons held in the core, so their moment and levels are left out. Its PAW file is pslibrary's, regenerated with an added f projector that was set by agreement with VASP.", "r²SCAN+rVV10 puts Cu's and Ag's filled d levels too high, so such a compound's gap is typically 0.6 to 1.1 eV too narrow, and can close.", "With spin–orbit coupling a gap in r²SCAN+rVV10 is usually too narrow, so it needn't be nearer the real one than the gap without.", "The ground state's values with spin–orbit coupling are our DFT code's without it, plus the changes that VASP finds in r²SCAN, since our DFT code can't add it with our PAW files that hold 4f electrons in the core."], "caution": "The crystal's structure or ground state is in some doubt; see the notes after the results.", "structure": {"cell": {"a": 4.544, "b": 15.039, "c": 11.569}, "sites": [["Ag", "4c", 0, 0.4699, 0.25], ["Ba", "4c", 0, 0.7541, 0.25], ["Pm", "4a", 0, 0, 0], ["Te", "4c", 0, 0.0812, 0.25], ["Te", "8f", 0, 0.3587, 0.0559]], "relaxed_in": "r²SCAN+rVV10", "starting_structure": "a guess, made by putting other elements into another crystal's structure, and relaxing or resizing it with learned potentials"}, "values": {"mean_charges_e": {"Ag": 0.0, "Ba": 1.42, "Pm": 1.76, "Te": -1.06}, "charges_of_unlike_sites_e": {"Te1": -1.0, "Te2": -1.09}, "mean_basin_volumes_Å3": {"Ag": 22.5, "Ba": 28.5, "Pm": 20.4, "Te": 42.1}}, "ground_state": {"method": "r²SCAN+rVV10", "program": "our DFT code", "energy_above_hull_meV_per_atom": 0, "magnetic_order_without_4f_moments": "none"}, "notes_on_the_results": {"notes": ["The remaining notes are on the crystal's structure and ground state.", "The ground state's band edges weren't searched for again with spin–orbit coupling, so its gap with that may be too wide."]}, "run_times": {"this_property": ["Our DFT code, r²SCAN+rVV10 single point with Bader charges (12 atoms, 120 k-points): 54 s on 4 vCPUs (Intel Xeon)."]}}